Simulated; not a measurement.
{"material": "Pm-3m ErMg(100) on R-3m RbNdO₂(10-14)", "family": "metals on semiconductors and insulators", "design": {"substrate": "RbNdO2", "film": "ErMg", "fit": 1}, "method": "One abrupt interface between two stoichiometric slabs in vacuum, at 0 K, with the film strained to the substrate. Indices are on the axes of each space group's standard setting. Each crystal was relaxed beforehand in r²SCAN+rVV10 in VASP. The learned potential PET-MAD ranked its faces and endings, and with D3 chose the arrangement, and but for magnetic metals and some other magnets set the film's thinning and inner displacements and each slab's far face, which DFT holds as they are. r²SCAN+rVV10 in our DFT code (PAW, 480 eV, dipole correction) relaxed up to 6 Å on each side of the interface, and the same atoms of each slab alone, for up to three pairs of endings. The values are those of the pair with the highest work of separation less the cost of its two cuts, which is the potential's less what the bare slabs gain in DFT. Band edges are those of the unstrained bulk crystals in HSE06, plus any spin–orbit shift from r²SCAN in VASP, lined up by the atoms' potentials in each slab's middle, and followed to the interface along any field there.", "check_against_measurements": {"summary": "The barriers were compared with published measurements on 249 pairs, whatever face was measured and with a pair's two barriers related by its measured gap, and were 0.45 eV off for electrons and 0.53 for holes (root mean square), with the largest misses on wide gaps. Their differences between two substrates under one metal beat predicting none, though for electrons only narrowly without the gaps of over 5 eV, but those between two metals on one substrate didn't: they were 0.44 eV off against 0.38, though 70% of those measured at 0.2 eV or more had the right sign. The works were compared with those of 62 pairs, mostly from liquid drops on ceramics or glass and then raised by 28% (the median by which the solid metals' calculated surface energies exceed their liquids' measured surface tensions), and were 0.76 J/m² too high on average, most of all on nitrides, SiC and diamond, and their differences were worse than predicting none (1.04 against 0.54 J/m²). The dipole is unchecked. Where two metals' barriers were calculated to differ by 0.65 eV or more, the measured difference was typically a third of that, so a ranking of metals is the calculation's, and may not hold in real contacts. The 25 electron barriers that were calculated at 0.6 eV or less, with 1.5 eV or more for holes, were 0.5 eV too low on average. About a fifth of the library was added after this comparison: most of its magnets, ordered alloys and semimetals, every crystal of over 24 atoms, and those with Pr, Nd or a noble gas. Eleven electron barriers with those metals, seven of them Cr's, were then 0.77 eV off, or 0.43 without Cr on BN, which was 2.2 eV too low. Three more were stopped unfinished.", "properties": {"electron barrier": {"bar": "missed, with an error in a change of substrate of 0.63 eV, against a bar of 0.40 and 1.31 for predicting no change", "least_change_taken_as_resolved": "0.65 eV"}, "hole barrier": {"bar": "missed, with an error in a change of substrate of 0.80 eV, against a bar of 0.40 and 1.71 for predicting no change", "least_change_taken_as_resolved": "0.8 eV"}}, "failed": {"a barrier's change between two metals on one substrate": "an error of 0.44 eV, against a bar of 0.40 and 0.38 for predicting no change", "work of separation": "an error in a change of 1.04 J/m², against a bar of 0.45 and 0.54 for predicting no change"}}, "known_limit": "Against measurements of liquid metals on crystals with a gap, this method's works of separation did worse than predicting no change. They are those of ideal, clean faces, and can be many times the measured ones, above all on diamond, SiC and nitrides. Where our DFT code holds a lanthanide's 4f shell in the core, it uses pslibrary's PAW files with an added f projector. That projector was set by agreement with VASP, so a repeat in VASP isn't wholly independent.", "warnings": ["The 4f electrons of Nd and Er are held in the core, as for a trivalent atom, by pslibrary's PAW files with an added f projector that was set by agreement with VASP.", "In real RbNdO₂, 4f levels can lie inside this gap, which may then be narrower by half an eV or more, and neither code has them.", "Nothing tests how far the two crystals would react in time, or whether this interface could be grown. Other faces, endings or oxygen contents can give very different values."], "caution": "Some of these results are doubtful; see the notes after them.", "substrate": {"formula": "RbNdO2", "space_group": "R-3m", "lattice_lengths_A": [3.634, 3.634, 19.558], "face": "(10-14)", "cells_in_the_ending": 1, "outer_planes_before_relaxing": "RbNdO, O at 0.5 Å, RbNdO at 2.8 Å", "on_the_relaxed_bare_face": "each element's outermost atom lies at a depth of 0.0 Å for Rb, 0.2 Å for O and 0.4 Å for Nd", "hse06_gap_eV": 4.79, "r2scan_rvv10_gap_without_spin_orbit_coupling_eV": 3.8, "spin_orbit_coupling_included": true, "bare_ionisation_energy_eV": 4.71, "bare_electron_affinity_eV": -0.08}, "film": {"formula": "ErMg", "space_group": "Pm-3m", "lattice_lengths_A": [3.749, 3.749, 3.749], "face": "(100)", "cells_in_the_ending": 1, "outer_planes_before_relaxing": "Er, Mg at 1.9 Å", "on_the_relaxed_bare_face": "each element's outermost atom lies at a depth of 0.0 Å for Er and 1.8 Å for Mg", "note": "The lattice lengths are the unstrained crystal's, and the bare levels the strained film's.", "bare_work_function_eV": 3.07}, "fit": "2 cells of ErMg(100) on 1 of RbNdO₂(10-14), with [010] along [1-210], in 28.2 Å² and 44 atoms; the film is strained by +3.4% and −3.1% in the plane and −0.2% along its normal", "values": {"electron_barrier_eV": 0.39, "hole_barrier_eV": 4.4, "work_of_separation_J_per_m2": 1.7, "shortest_distance_across_A": 2.16, "interface_dipole_eV": 2.76}, "standard_errors": {"electron_barrier_eV": 0.2, "hole_barrier_eV": 0.2, "interface_dipole_eV": 0.2}, "definitions": {"electron_barrier_eV": "The substrate's conduction edge less the Fermi level.", "hole_barrier_eV": "The Fermi level less the substrate's valence edge.", "work_of_separation_J_per_m2": "The energy to part the interface into two relaxed slabs, with the film still strained.", "shortest_distance_across_A": "The shortest distance between an atom of the substrate and one of the film.", "interface_dipole_eV": "How far joining raises the film's levels against the substrate's, from where a common vacuum level puts them.", "standard_errors": "Rough allowances for tied endings, a field in a slab, charge in r²SCAN's bands or a semimetal's gap on the k-mesh. They aren't statistical, and leave out the method's own error."}, "search": ["the learned potential PET-MAD, with D3's dispersion, relaxed 32 placings of 2 pairs of endings, and has a work of separation of 1.48 J/m² for this one", "RbNdO₂ ends, before relaxing and in one cell of its face, in RbNdO, O at 0.5 Å, RbNdO at 2.8 Å", "ErMg ends, before relaxing and in one cell of its face, in Er, Mg at 1.9 Å", "the potential has no spin, and was given La in place of Nd and Y in place of Er"], "other_endings": ["in the same DFT with ErMg ending in Mg, Er at 1.9 Å, which ranks 0.47 J/m² behind: electron barrier 0.72 eV, hole barrier 4.07 eV, dipole +2.92 eV and work of separation 1.24 J/m², with a bare work function of 3.56 eV for ErMg and Mg–O nearest across (its joined cell's furthest atom, of Mg, moved 0.23 Å; less sure, for a field in a slab)"], "bonding": "shortest distance across 2.16 Å (Er–O, the film's atom first); contacts within 1.17 times their covalent radii and 0.7 Å of both atoms' shortest: Er–O 7.1 per nm² at 2.16–2.26 Å", "structure": {"cell_A": [[3.634, 0.0, 0.0], [0.0, 7.753, 0.0], [0.0, 0.0, 46.08]], "symbols": "O Rb Nd O O Rb Nd O O Rb Nd O O Rb Nd O O Rb Nd O O Rb Nd O O Rb Nd O Mg Er Mg Er Mg Er Mg Er Mg Er Mg Er Mg Er Mg Er", "substrate_atoms": 28, "positions_from_the_learned_potential_A": [[1.82, 7.48, 7.14], [0.0, 5.16, 6.91], [3.63, 1.21, 7.26], [1.82, 2.88, 7.46], [0.0, 1.46, 9.61], [1.82, 6.9, 9.9], [1.81, 3.1, 9.84], [3.63, 4.66, 10.12], [1.82, 3.24, 12.36], [0.0, 0.94, 12.6], [0.0, 4.82, 12.6], [1.82, 6.39, 12.83], [0.0, 4.95, 15.01], [1.82, 2.64, 15.25], [1.82, 6.52, 15.25], [3.63, 0.34, 15.48], [1.82, 6.65, 17.66], [-0.0, 4.35, 17.89], [0.0, 0.47, 17.89], [1.82, 2.04, 18.13], [0.01, 0.7, 20.42], [1.82, 6.15, 20.56], [1.82, 2.27, 20.56], [0.01, 3.85, 20.85], [1.83, 2.49, 23.36], [0.03, 0.2, 23.19], [0.01, 4.17, 23.29], [1.83, 5.73, 23.6], [0.02, 0.23, 39.17], [1.84, 2.17, 37.19], [0.02, 0.23, 35.25], [1.84, 2.17, 33.35], [0.02, 0.23, 31.48], [1.84, 2.17, 29.57], [0.02, 0.29, 27.58], [1.83, 2.19, 25.64], [0.02, 4.1, 39.17], [1.84, 6.04, 37.19], [0.02, 4.1, 35.25], [1.84, 6.04, 33.35], [0.02, 4.1, 31.48], [1.84, 6.04, 29.53], [0.02, 4.04, 27.56], [1.84, 6.02, 25.81]], "relaxed_positions_A": [[1.82, 7.48, 7.14], [0.0, 5.16, 6.91], [3.63, 1.21, 7.26], [1.82, 2.88, 7.46], [0.0, 1.46, 9.61], [1.82, 6.9, 9.9], [1.81, 3.1, 9.84], [3.63, 4.66, 10.12], [1.82, 3.24, 12.36], [0.0, 0.94, 12.6], [0.0, 4.82, 12.6], [1.82, 6.39, 12.83], [0.0, 4.95, 15.01], [1.82, 2.64, 15.25], [1.82, 6.52, 15.25], [3.63, 0.34, 15.48], [1.82, 6.65, 17.66], [0.0, 4.35, 17.89], [0.0, 0.47, 17.89], [1.82, 2.04, 18.13], [0.0, 0.65, 20.3], [1.82, 6.09, 20.51], [1.82, 2.19, 20.51], [0.0, 3.76, 20.79], [1.82, 2.37, 23.2], [0.01, 0.07, 23.04], [0.01, 4.03, 23.15], [1.82, 5.56, 23.5], [0.01, 0.13, 38.89], [1.83, 2.07, 36.91], [0.01, 0.13, 34.98], [1.83, 2.07, 33.08], [0.01, 0.13, 31.21], [1.83, 2.1, 29.3], [0.01, 0.19, 27.37], [1.82, 2.09, 25.44], [0.01, 4.01, 38.89], [1.83, 5.95, 36.91], [0.01, 4.01, 34.98], [1.83, 5.95, 33.08], [0.01, 4.01, 31.21], [1.83, 5.91, 29.27], [0.01, 3.93, 27.34], [1.83, 5.9, 25.63]], "largest_force_eV_per_A": 0.035}, "notes_on_the_results": {"warnings": ["The Fermi level has reached r²SCAN's own conduction band, whose carriers hold it back, so the barriers are less sure. The edges are read just behind the relaxed atoms."]}, "run_times": ["structure search with the learned potential PET-MAD and D3 (44 atoms): 93 s on 16 vCPUs (AMD EPYC).", "r²SCAN+rVV10 potentials and edges of a bulk crystal in our DFT code (4 atoms): 4 s on 16 vCPUs (AMD EPYC).", "HSE06 band edges of a bulk crystal in our DFT code (4 atoms): 22 s on 16 vCPUs (AMD EPYC).", "r²SCAN+rVV10 relaxation of a slab in our DFT code, 2 runs (44 atoms): 895 to 935 s each on 16 vCPUs (AMD EPYC).", "r²SCAN+rVV10 single point of a slab in our DFT code, 2 runs (44 atoms): 327 to 409 s each on 16 vCPUs (AMD EPYC).", "r²SCAN+rVV10 relaxation of a slab in our DFT code, 3 runs (16 to 28 atoms): 29 to 58 s each on 16 vCPUs (AMD EPYC).", "r²SCAN+rVV10 single point of a slab in our DFT code, 3 runs (16 to 28 atoms): 11 to 45 s each on 16 vCPUs (AMD EPYC, Intel Xeon)."]}